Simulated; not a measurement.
{"material": "R-3m PdCoO₂(01-12) on Pbcn ZnTa₂O₆(010)", "family": "metals on semiconductors and insulators", "design": {"substrate": "ZnTa2O6", "film": "PdCoO2", "fit": 1}, "method": "Our DFT code. r²SCAN+rVV10 with PAW at 480 eV and a dipole correction, on two stoichiometric slabs that meet at one interface, in vacuum. A metal's slab is about 12 Å thick, and another's about 18 to 22 Å, or less in the densest crystals. The learned potential PET-MAD, with D3, thins the strained film, relaxes each slab's far face, and searches the placings of a few stored endings. It moves a magnetic metal, and some other magnets, only as a whole, and those thin as a usual metal does. For up to three pairs of endings, DFT then relaxes up to 6 Å on each side of the interface, with the rest of the film rigid, and the same atoms of each slab alone. The values are those of the pair with the highest work of separation less the cost of its two cuts, which is the potential's less what the bare slabs gain in DFT. Band edges are the unstrained bulk crystals' in HSE06, plus spin–orbit shifts from r²SCAN in VASP where an element is as heavy as Cu (in a magnet, only with Se, Br, Te or I). They are lined up by the atoms' potentials in each slab's middle, and followed to the interface along any field there. Where a metal's carriers enter r²SCAN's own bands, they are read just behind the relaxed atoms. The crystals were relaxed once beforehand in VASP's r²SCAN+rVV10, and PET-MAD ranked their faces.", "check_against_measurements": {"summary": "The barriers were compared with published measurements on 249 pairs, whatever face was measured and with a pair's two barriers related by its measured gap, and were 0.45 eV off for electrons and 0.53 for holes (root mean square), with the largest misses on wide gaps. Their differences between two substrates under one metal beat predicting none, though for electrons only narrowly without the gaps of over 5 eV, but those between two metals on one substrate didn't: they were 0.44 eV off against 0.38, though 70% of those measured at 0.2 eV or more had the right sign. The works were compared with those of 62 pairs, mostly from liquid drops on ceramics or glass and then raised by 28% (the median by which the solid metals' calculated surface energies exceed their liquids' measured surface tensions), and were 0.76 J/m² too high on average, most of all on nitrides, SiC and diamond, and their differences were worse than predicting none (1.04 against 0.54 J/m²). The dipole is unchecked. Where two metals' barriers were calculated to differ by 0.65 eV or more, the measured difference was typically a third of that, so a ranking of metals is the calculation's, and may not hold in real contacts. The 25 electron barriers that were calculated at 0.6 eV or less, with 1.5 eV or more for holes, were 0.5 eV too low on average. About a fifth of the library was added after this comparison: most of its magnets, ordered alloys and semimetals, every crystal of over 24 atoms, and those with Pr, Nd or a noble gas. Eleven electron barriers with those metals, seven of them Cr's, were then 0.77 eV off, or 0.43 without Cr on BN, which was 2.2 eV too low. Three more were stopped unfinished.", "properties": {"electron barrier": {"bar": "missed, with an error in a change of substrate of 0.63 eV, against a bar of 0.40 and 1.31 for predicting no change", "least_change_taken_as_resolved": "0.65 eV"}, "hole barrier": {"bar": "missed, with an error in a change of substrate of 0.80 eV, against a bar of 0.40 and 1.71 for predicting no change", "least_change_taken_as_resolved": "0.8 eV"}}, "failed": {"a barrier's change between two metals on one substrate": "an error of 0.44 eV, against a bar of 0.40 and 0.38 for predicting no change", "work of separation": "an error in a change of 1.04 J/m², against a bar of 0.45 and 0.54 for predicting no change"}}, "known_limit": "Against measurements of liquid metals on crystals with a gap, this method's works of separation did worse than predicting no change. They are those of ideal, clean faces, and can be many times the measured ones, above all on diamond, SiC and nitrides.", "no_result": "The band edges of bulk ZnTa₂O₆ couldn't be calculated, so no DFT was run on the interface. The electrons did not reach self-consistency.", "run_times": ["r²SCAN+rVV10 potentials and edges of a bulk crystal in our DFT code (36 atoms): 16 s on 16 vCPUs (Intel Xeon).", "HSE06 band edges of a bulk crystal in our DFT code (36 atoms): 21 s on 60 vCPUs (AMD EPYC).", "a step, with no result: 999 s on 16 vCPUs (AMD EPYC).", "structure search with the learned potential PET-MAD and D3 (242 atoms): 524 s on 16 vCPUs (AMD EPYC)."]}